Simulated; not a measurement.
{"formula": "SrCrAtO6", "space_group": "P312", "property": "effective masses", "method": {"name": "r²SCAN without spin–orbit coupling or phonons, as the bare bands' conductivity masses, averaged over each edge's carriers at 300 K", "program": "The DFT code and BoltzTraP2 26.3.1"}, "notes": ["A carrier's mass is the harmonic mean over directions.", "The distance to the next band is the least at one k-point, among the states within 0.1 eV of the edge.", "The masses are averaged over magnetic domains.", "The moments are held in their order, which a real crystal may have lost at 300 K. Another order, even of nearly the same energy, can halve or double a heavy mass.", "The remaining notes are on the crystal's structure and ground state.", "Nearly all the compounds of At from which the hull is built are copies of like elements' compounds, so a missing competing phase is likelier than usual.", "Spin–orbit coupling, left out unless a result names it, is strong in At. In our r²SCAN tests it raised four astatides' formation energies by 0.2 eV per At atom, lowered KAtF₄'s by as much, and narrowed the astatides' gaps by up to 0.9 eV.", "r²SCAN can choose the wrong magnetic order, or give one to a crystal that really has none."], "caution": "Some of these results are doubtful; see the notes after them.", "structure": {"cell": {"a": 5.276, "c": 5.386}, "sites": [["Sr", "1a", 0, 0, 0], ["Cr", "1d", "1/3", "2/3", 0.5], ["At", "1f", "2/3", "1/3", 0.5], ["O", "6l", 0.3631, -0.0204, 0.7038]], "relaxed_in": "r²SCAN", "starting_structure": "a guess, made by putting other elements into another crystal's structure, with its cell estimated from like compounds, by learned potentials and a fit to DFT's volumes"}, "values": {"electron_mass_mₑ": 1.5, "electron_masses_by_direction_mₑ": {"in the ab plane": 1.1, "along c": 5.8}, "electron_density_of_states_mass_mₑ": 1.6, "effective_density_of_conduction_states_at_300_K_per_cm3": 4.9e+19, "distance_to_the_next_conduction_band_of_its_spin_eV": 0.24, "hole_mass_mₑ": 4.2, "hole_masses_by_direction_mₑ": {"in the ab plane": 2.9, "along c": 42}, "hole_density_of_states_mass_mₑ": 9.6, "effective_density_of_valence_states_at_300_K_per_cm3": 7.5e+20, "distance_to_the_next_valence_band_of_its_spin_eV": 0.1}, "ground_state": {"method": "r²SCAN", "program": "dft", "energy_above_hull_meV_per_atom": 194, "magnetic_order": "antiferromagnetic", "kind_of_order_is_decided_in_this_method": false}, "notes_on_the_results": {"notes": ["The gap of these bands, 0.38 eV, is well under HSE06's, 1.29, but HSE06 can overstate the gaps of such compounds, so either may be the nearer.", "The real crystal may be a metal, without these band edges.", "The magnetic cell is twice as large as the crystal's primitive cell. That folds the bands, so the next band can be the same one, brought from another wavevector.", "The remaining notes are on the crystal's structure and ground state.", "The magnetic order is undecided, since the states that were compared may fill their orbitals differently.", "In its magnetic order, a distortion strains the crystal by up to 0.3% and shifts atoms by up to 0.02 Å, which is averaged out in the structure that is given.", "Without a U, the gap in r²SCAN of a compound with moments on an open d shell can be several times too narrow."], "on_the_method": {"known_error": "We have no test on magnets or on bands as narrow as its holes', whose masses depend strongly on the functional, and whose real carriers often hop as small polarons."}}, "run_times": {"this_property": ["r²SCAN single point with band energies, 6 runs (18 atoms, 150 k-points, spin-polarised): from 42 s (bands at 1 k-point) to 3.9 min (bands at 320 k-points) on 16 vCPUs (Intel Xeon), summing to 14 min.", "BoltzTraP2, band interpolation and Boltzmann transport (18 atoms, 10 bands, 568 irreducible k-points): 6 s on 4 vCPUs (Intel Xeon).", "Together these used 3.8 vCPU-hours."]}}